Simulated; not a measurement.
{"formula": "Mg3Ni2Al", "space_group": "Fd-3m", "property": "plasma frequency and Fermi velocity", "method": {"name": "r²SCAN", "program": "The DFT code and BoltzTraP2 26.3.1", "known_error": "In our tests on 28 metals, its plasma frequencies missed the measured ones by 13% in the median and were mostly too high, most of all in the magnets Fe and FeSn, at 1.7 and 2.6 times the measured."}, "notes": ["BoltzTraP2 interpolated the bands from 969 irreducible k-points. The sums over the Fermi surface are at 300 K, without spin–orbit coupling. The plasma frequency is Drude's, unscreened. All electrons are taken to have one mean free path λ, which isn't calculated. Correlations that make electrons heavier are left out."], "values": {"plasma_frequency_eV": 4.38, "rms_fermi_velocity_1e5_m_per_s": 5.44, "resistivity_times_mean_free_path_1e-16_ohm_m2": 14.6}, "structure": {"origin_choice": 2, "cell": {"a": 11.43}, "sites": [["Mg", "48f", 0.43, 0.125, 0.125], ["Ni", "32e", 0.2051, 0.2051, 0.2051], ["Al", "16c", 0, 0, 0]], "relaxed_in": "r²SCAN", "starting_structure": "a guess, made by putting other elements into another crystal's structure, and relaxing or resizing it with learned potentials"}, "ground_state": {"method": "r²SCAN", "program": "dft", "energy_above_hull_meV_per_atom": 0, "magnetic_order": "none"}, "notes_on_the_results": {"notes": ["On their own k-mesh, these sums have 0.39 states per eV and atom at the Fermi level."]}, "run_times": {"this_property": ["r²SCAN single point with band energies, 12 runs (24 atoms, 5×5×5 k-mesh): from 7 s (bands at 16 k-points) to 51 s (bands at 320 k-points) on 16 vCPUs, summing to 6.5 min.", "BoltzTraP2, band interpolation and Boltzmann transport, 6 runs (24 atoms): from 5 s (9 bands, 16 irreducible k-points) to 19 s (10 bands, 969 irreducible k-points) on 4 vCPUs (Intel Xeon), summing to 51 s.", "Together these used 1.8 vCPU-hours."]}}